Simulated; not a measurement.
{"series": "Pairs of Sc on a site of Mg with a defect on a site of O in rock-salt MgO, at the charge +2", "what_changes": "the partner", "about": "These values are gathered from the members' own records, and the series may have further members that aren't given here. A pair of members is compared in the methods that have both. The methods disagree on it if two put it in opposite orders, each by more than any stated margin, and it's otherwise too close to tell if one is within that margin. Signs are counted likewise. A percentage is null where the mean size is within the margin. Agreement between methods doesn't show that they're right.", "quantities": [{"quantity": "the relaxation volume with the Fermi level tied to the conduction band's edge, in Å³", "methods_and_checks": ["Plane-wave PAW DFT, from supercells' stresses, with each method on its own lattice. Against measurements, and as a share of their mean size, HSE06 missed the volumes of 12 dopants in Si, Ge, GaAs and diamond by 20% on average, the pressure shifts of 16 levels in Si, Ge, GaAs and InP by 19%, and the traceless dipoles of 6 defects in Si and diamond by 26%, with every clear sign right. Most of those levels' shifts are largely the band's own. No other host was checked, and so no oxide or nitride."], "members": [{"member": "F on a site of O", "note": "In the search this pair lay above its separated parts at every Fermi level, so it isn't bound, and would last only while they can't move.", "HSE06": 29.1, "DD-r²SCAN": 28.9, "r²SCAN": 28.2}, {"member": "N on a site of O", "note": "In the search this pair lay above its separated parts at every Fermi level, so it isn't bound, and would last only while they can't move.", "HSE06": 31.3, "DD-r²SCAN": 31.8, "r²SCAN": 30.1}, {"member": "a vacancy of O", "note": "In the search this pair lay above its separated parts at every Fermi level, so it isn't bound, and would last only while they can't move.", "HSE06": 29.1, "DD-r²SCAN": 29.1, "r²SCAN": 28.3}], "agreement": {"margin": 0.7, "all methods": {"on_each_member's_sign": {"agree": 3, "disagree": 0}, "on_each_pair's_order": {"agree": 2, "disagree": 0, "too_close_to_tell": 1}}, "DD-r²SCAN against HSE06": {"on_each_member's_sign": {"agree": 3, "disagree": 0}, "on_each_pair's_order": {"agree": 2, "disagree": 0, "too_close_to_tell": 1}, "mean_difference": 0.1, "mean_absolute_difference_as_percent_of_the_mean_size": 0.8, "mean_absolute_difference_in_changes_between_members_as_percent_of_their_mean_size": 31.8}, "r²SCAN against HSE06": {"on_each_member's_sign": {"agree": 3, "disagree": 0}, "on_each_pair's_order": {"agree": 2, "disagree": 0, "too_close_to_tell": 1}, "mean_difference": -0.967, "mean_absolute_difference_as_percent_of_the_mean_size": 3.2, "mean_absolute_difference_in_changes_between_members_as_percent_of_their_mean_size": 18.2}}}]}